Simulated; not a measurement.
{"formula": "Rb2Ga2O(OH)6", "space_group": "Aea2", "property": "effective masses", "method": {"name": "r²SCAN without spin–orbit coupling or phonons, as the bare bands' conductivity masses, averaged over each edge's carriers at 300 K", "program": "The DFT code and BoltzTraP2 26.3.1", "known_error": "We have no test on bands as narrow as its holes', whose masses depend strongly on the functional, and whose real carriers often hop as small polarons, while in our tests the electrons' masses of 12 semiconductors were 8% off HSE06's."}, "notes": ["A carrier's mass is the harmonic mean over directions.", "The distance to the next band is the least at one k-point, among the states within 0.1 eV of the edge.", "Coordinates of k are in the reciprocal axes of the conventional cell.", "The remaining notes are on the crystal's structure and ground state.", "The gap in r²SCAN is typically 20 to 30% too narrow, by our tests."], "values": {"electron_mass_mₑ": 0.46, "electron_masses_by_direction_mₑ": {"along b": 0.44, "along a": 0.46, "along c": 0.46}, "electron_density_of_states_mass_mₑ": 0.45, "effective_density_of_conduction_states_at_300_K_per_cm3": 7.6e+18, "conduction_bottom_at": "Γ", "distance_to_the_next_conduction_band_eV": 1.38, "hole_mass_mₑ": 18, "hole_masses_by_direction_mₑ": {"along b": 8.6, "along a": 41, "along c": 45}, "hole_density_of_states_mass_mₑ": 23, "effective_density_of_valence_states_at_300_K_per_cm3": 2.7e+21, "valence_top_at": "near k = (0.04, 0.71, 0.01)", "distance_to_the_next_valence_band_eV": 0.0}, "structure": {"cell": {"a": 10.391, "b": 7.803, "c": 10.378}, "sites": [["Rb", "8b", 0.2012, 0.027, 0], ["Ga", "8b", 0.0031, 0.2092, 0.264], ["O", "4a", 0, 0, 0.1901], ["O", "8b", 0.0597, 0.2196, 0.4327], ["O", "8b", 0.1227, 0.3337, 0.1682], ["O", "8b", 0.1508, 0.1721, 0.7535], ["H", "8b", -0.0007, 0.1778, 0.4965], ["H", "8b", 0.1266, 0.453, 0.1976], ["H", "8b", 0.2245, 0.2402, 0.725]], "relaxed_in": "r²SCAN", "starting_structure": "a guess, made by putting other elements into another crystal's structure, and relaxing or resizing it with learned potentials"}, "ground_state": {"method": "r²SCAN", "program": "dft", "energy_above_hull_meV_per_atom": 0, "magnetic_order": "none"}, "run_times": {"this_property": ["r²SCAN single point with band energies, 5 runs (34 atoms, 32 k-points): from 35 s (bands at 101 k-points) to 2.7 min (bands at 320 k-points) on 16 vCPUs, summing to 5.8 min.", "r²SCAN single point with band energies (34 atoms, 32 k-points, bands at 1 k-point): 26 s on 4 vCPUs (Intel Xeon).", "BoltzTraP2, band interpolation and Boltzmann transport (34 atoms, 11 bands, 262 irreducible k-points): 4 s on 4 vCPUs (AMD EPYC).", "Together these used 95 vCPU-minutes."]}}